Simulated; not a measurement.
{"property": "structure and energy of a dislocation's core", "host": "AlSb", "host_structure": "zinc-blende", "dislocation": "Lomer edge dislocation", "burgers_vector": "1/2⟨110⟩, 4.37 Å long", "line": "⟨110⟩", "glide_plane": "{001}", "form": "5/7 ring (rings as seen along the line)", "series": "The Lomer edge dislocation by host and by form, and the dislocations of AlSb.", "cell": "A periodic cell of 280 atoms, 8.7 Å long along the line, has two straight dislocations of opposite sign. Each lies 22 Å from the nearest other, and the cell was strained to cancel its mean stress, except along the line. The two cores are chemically unlike, and can carry opposite charges, which shifts each one's electrostatic potential.", "method": "Plane-wave PAW DFT, at 0 K, with no vibrations or spin–orbit coupling. Every run has a cutoff of 330 eV (the middle of its fade, and below the program's default for many elements), with the DFT code's larger frozen core for Sb, and Gaussian smearing of 0.01 eV. r²SCAN relaxed the structures, at its own lattice. The values in HSE06 and a dielectric-dependent r²SCAN hybrid (9.7% exact exchange, which is 1/ε∞ in r²SCAN) are single points on those. Each supercell's energy follows the DFT code's search for lower electronic states, magnetic ones included. Forces are under 0.005 eV/Å on a 1×1×2 k-mesh that is shifted by a quarter step. The final energies and bands are on Γ-centred meshes, of 1×1×6 in r²SCAN, and 1×1×4 in HSE06 and the dielectric-dependent r²SCAN hybrid.", "search": "Classical potentials, fitted to other crystals of this sort or to this one, relaxed 2848 starts from elasticity, some after heating. DFT relaxed 3 of their low or well-known forms. The learned potential PET-MAD then relaxed 320 random leaps from the lowest, and DFT relaxed none of its other forms. Only neutral, stoichiometric cells of this period were tried.", "definition": "Energies are for each Å of one dislocation, as the mean of the two. The excess is over the same atoms in the perfect crystal, and depends on this cell. The core's energy is that less the array's anisotropic elastic energy, such that a lone dipole of width d along x has 2 E_core + 2 K ln(d/b). So it depends on the choice of b as the core's radius. The excess volume is the cell's over the crystal's for the same atoms, at the crystal's length along the line. Forms are compared by the core's energy, with r²SCAN's elastic energies in every method.", "known_errors": "This kind of calculation missed its check against measurements. Only 4 of 11 HSE06 level depths were within a factor of 1.5 (median error 61%), and those of partials in CdTe, ZnSe and GaN, which charge each other in these cells, were 680–850% too deep. r²SCAN matched 9 of 11 imaged forms, no better than guessing, missing AlN's edge and GaN's mixed core. Two spacings in CdTe were 1% and 11% too wide. Energies and bond lengths are unchecked. For the lowest forms of 12 partials and Lomer dislocations, a cell with 1.8 times the atoms changed the core's energy by 0.005 eV/Å (2%) on average, and the array's HSE06 gap by 0.05 eV (5%). Split and metallic cores can change several times as much. In 19 random cases, twice as many leaps from another seed found a lower form twice, by up to 0.015 eV/Å (4%), and once missed the first search's, by 0.07 eV/Å (12%). In 58 tests of r²SCAN, PBEsol and RPBE on small cells, these settings gave forces within 0.5% of those at 600 eV with the default cores.", "doubts": ["Some of these results are doubtful; see the notes after them."], "excess_energy_eV_per_ang": {"r²SCAN": 0.896, "HSE06": 0.891, "dielectric-dependent r²SCAN hybrid": 0.921}, "in_r²SCAN": {"core_energy_eV_per_ang": 0.215, "elastic_energy_eV_per_ang": 0.681, "prefactor_K_eV_per_ang": 0.443, "excess_volume_ang3_per_ang": 2.7, "crystal": {"lattice_ang": {"a": 6.18}, "stiffness_GPa": {"C11": 86, "C12": 40, "C44": 41}}}, "forms": {"energy_over_r²SCAN's_lowest_form_eV_per_ang": {"5/7 ring (rings as seen along the line)": {"r²SCAN": 0.0, "HSE06": 0.0, "dielectric-dependent r²SCAN hybrid": 0.0}, "another bonding, which relaxed from the start '6/8 ring' (rings as seen along the line)": {"r²SCAN": 0.217, "HSE06": 0.226, "dielectric-dependent r²SCAN hybrid": 0.233}}, "caution": "Some of these results are doubtful; see the notes after them.", "notes_on_the_results": {"caution": ["The forms' two cores ended from 22 to 27 Å apart along x. The elastic term makes up for that only roughly: one 60° core of Si differed by 0.06 eV/Å (18%) between 17 and 21 Å."]}}, "Kohn_Sham_levels": {"about": "In eV above the perfect crystal's valence edge, as the potential at the atoms farthest from the cores places it, and at the mesh's k-points. Each lowest_empty_level includes any fall that r²SCAN finds on a mesh with 3×3 points across the line, which catches valleys away from Γ. They include the shifts from the array's strain. Where has_gap is false, bands overlap or are partly filled. bands has up to four filled and four empty ones that reach into the gap (in a magnetic cell each is one spin's), each as its lowest and highest level, its filling, and at its end nearest mid-gap its shares within 2.3 bonds of the Sb core and the Al core (where an even spread gives 0.13).", "r²SCAN": {"crystal's_gap": 1.52, "highest_filled_level": 0.34, "lowest_empty_level": 0.95, "has_gap": true}, "HSE06": {"crystal's_gap": 1.79, "highest_filled_level": 0.34, "lowest_empty_level": 1.19, "has_gap": true, "bands": [[-0.04, 0.11, 1.0, 0.03, 0.51], [0.04, 0.17, 1.0, 0.01, 0.65], [0.05, 0.31, 1.0, 0.02, 0.32], [0.05, 0.34, 1.0, 0.02, 0.29], [1.19, 1.58, 0.0, 0.54, 0.03], [1.37, 1.58, 0.0, 0.4, 0.0], [1.38, 1.7, 0.0, 0.48, 0.01], [1.42, 1.7, 0.0, 0.46, 0.02]]}, "dielectric-dependent r²SCAN hybrid": {"crystal's_gap": 1.92, "highest_filled_level": 0.35, "lowest_empty_level": 1.33, "has_gap": true}}, "structure_in_r²SCAN": {"about": "z is along the line, and y normal to {001}. The atoms nearest to a core are given as element, x, y and z in Å from its middle, and Löwdin charge in e (less the cell's mean). Atoms count as bonded within 1.2 times the crystal's bond, and like ones that share no unlike neighbour within 1.22 times their covalent radii's sum and 1.4 bonds (1.5 if both lack a neighbour). A core is named after the element of most of its oddly bonded atoms.", "cell_ang": [[21.66, -21.94, -2.19], [21.67, 21.94, 2.18], [0.0, 0.0, 8.74]], "Sb core": {"period_ang": 4.37, "in_8.74_ang_of_line": {"rings_of_3_4_5_or_7_atoms": {"5": 4, "7": 4}, "atoms_without_their_four_usual_neighbours": {"Sb bonded to 3 Al and 1 Sb": 4}}, "shortest_and_longest_bonds_ang": {"Al–Sb": [2.58, 2.88], "Sb–Sb": [2.87, 2.87]}, "least_and_greatest_bond_angle_deg": [92, 126], "least_and_greatest_Voronoi_volume_percent_over_the_crystal's": [-9.9, 17.9], "atoms": ["Sb -1.43 1.50 4.37 0.03", "Sb -1.43 1.50 0.00 0.03", "Sb 1.43 1.50 4.37 0.03", "Sb 1.43 1.50 0.00 0.03", "Al -2.99 -0.65 0.00 0.07", "Al -2.99 -0.65 4.37 0.07", "Al 2.99 -0.65 0.00 0.07", "Al 3.00 -0.65 4.37 0.07", "Sb -2.50 -2.16 2.19 -0.08", "Sb -2.50 -2.16 6.56 -0.08", "Sb 2.50 -2.16 2.19 -0.08", "Sb 2.50 -2.16 6.56 -0.08", "Al -1.90 2.96 6.56 0.03", "Al -1.90 2.96 2.19 0.03", "Al 1.90 2.96 6.56 0.03", "Al 1.90 2.96 2.19 0.03", "Al 0.00 -3.58 2.19 0.09", "Al 0.00 -3.58 6.56 0.09", "Sb 0.00 4.69 2.19 -0.06", "Sb 0.00 4.69 6.56 -0.06"]}, "Al core": {"period_ang": 4.37, "in_8.74_ang_of_line": {"rings_of_3_4_5_or_7_atoms": {"5": 4, "7": 4}, "atoms_without_their_four_usual_neighbours": {"Al bonded to 1 Al and 3 Sb": 4}}, "shortest_and_longest_bonds_ang": {"Al–Sb": [2.59, 2.91], "Al–Al": [2.57, 2.57]}, "least_and_greatest_bond_angle_deg": [97, 133], "least_and_greatest_Voronoi_volume_percent_over_the_crystal's": [-10.5, 21.3], "atoms": ["Al -1.28 -1.25 4.37 -0.04", "Al -1.28 -1.25 8.74 -0.04", "Al 1.29 -1.25 4.37 -0.04", "Al 1.29 -1.25 8.74 -0.04", "Sb -3.08 0.70 4.37 -0.05", "Sb -3.08 0.70 8.74 -0.05", "Sb 3.08 0.70 8.74 -0.05", "Sb 3.08 0.70 4.37 -0.05", "Sb -1.98 -2.61 6.55 -0.07", "Sb -1.98 -2.61 2.18 -0.07", "Sb 1.99 -2.61 2.18 -0.07", "Sb 1.99 -2.61 6.55 -0.07", "Al -2.60 2.21 6.55 0.08", "Al -2.60 2.21 2.18 0.08", "Al 2.61 2.21 6.55 0.08", "Al 2.61 2.21 2.18 0.08", "Sb 0.00 3.51 2.18 -0.08", "Sb 0.00 3.51 6.55 -0.08", "Al 0.00 -4.28 2.18 0.05", "Al 0.00 -4.28 6.55 0.05"]}}, "notes_on_the_results": {"doubts": ["So whatever happens over about 5 Å from a core may owe more to the cell than to a lone dislocation."]}, "run_times": ["r²SCAN relaxations of a clean dipole's atoms and cell, in the DFT code (280 atoms): 508 s on 16 vCPUs (AMD EPYC).", "r²SCAN band edges of a clean dipole, in the DFT code, 2 runs (280 atoms): 48 to 93 s each on 16 vCPUs (AMD EPYC).", "r²SCAN band edges of a clean dipole, in the DFT code (280 atoms): 26 s on one H100.", "r²SCAN single point of a clean dipole, with a search for lower electronic states, in the DFT code (280 atoms): 26 s on one H200.", "HSE06 single point of a clean dipole, with a search for lower electronic states, in the DFT code (280 atoms): 33 s on one H200.", "dielectric-dependent r²SCAN hybrid single point of a clean dipole, with a search for lower electronic states, in the DFT code (280 atoms): 48 s on one H200.", "a search for other forms of the cores, with the learned potential PET-MAD, 2 runs (280 atoms): 517 to 531 s each on 16 vCPUs (AMD EPYC).", "r²SCAN single point of the perfect supercell, with a search for lower electronic states, in the DFT code (280 atoms): 20 s on one H200.", "HSE06 single point of the perfect supercell, with a search for lower electronic states, in the DFT code (280 atoms): 27 s on one H200.", "dielectric-dependent r²SCAN hybrid single point of the perfect supercell, with a search for lower electronic states, in the DFT code (280 atoms): 38 s on one H200."]}